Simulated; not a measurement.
{"material": "Cmc2₁ MoP₂(010) on Fm-3m NaF(100)", "family": "metals on semiconductors and insulators", "design": {"substrate": "NaF", "film": "MoP2", "fit": 1}, "method": "One abrupt interface between two stoichiometric slabs in vacuum, at 0 K, with the film strained to the substrate. Indices are on the axes of each space group's standard setting. Each crystal was relaxed beforehand in r²SCAN+rVV10 in VASP. The learned potential PET-MAD ranked its faces and endings, and with D3 chose the arrangement, and but for magnetic metals and some other magnets set the film's thinning and inner displacements and each slab's far face, which DFT holds as they are. r²SCAN+rVV10 in our DFT code (PAW, 480 eV, dipole correction) relaxed up to 6 Å on each side of the interface, and the same atoms of each slab alone, for up to three pairs of endings. The values are those of the pair with the highest work of separation less the cost of its two cuts, which is the potential's less what the bare slabs gain in DFT. Band edges are those of the unstrained bulk crystals in HSE06, plus any spin–orbit shift from r²SCAN in VASP, lined up by the atoms' potentials in each slab's middle, and followed to the interface along any field there.", "check_against_measurements": {"summary": "The barriers were compared with published measurements on 249 pairs, whatever face was measured and with a pair's two barriers related by its measured gap, and were 0.45 eV off for electrons and 0.53 for holes (root mean square), with the largest misses on wide gaps. Their differences between two substrates under one metal beat predicting none, though for electrons only narrowly without the gaps of over 5 eV, but those between two metals on one substrate didn't: they were 0.44 eV off against 0.38, though 70% of those measured at 0.2 eV or more had the right sign. The works were compared with those of 62 pairs, mostly from liquid drops on ceramics or glass and then raised by 28% (the median by which the solid metals' calculated surface energies exceed their liquids' measured surface tensions), and were 0.76 J/m² too high on average, most of all on nitrides, SiC and diamond, and their differences were worse than predicting none (1.04 against 0.54 J/m²). The dipole is unchecked. Where two metals' barriers were calculated to differ by 0.65 eV or more, the measured difference was typically a third of that, so a ranking of metals is the calculation's, and may not hold in real contacts. The 25 electron barriers that were calculated at 0.6 eV or less, with 1.5 eV or more for holes, were 0.5 eV too low on average. About a fifth of the library was added after this comparison: most of its magnets, ordered alloys and semimetals, every crystal of over 24 atoms, and those with Pr, Nd or a noble gas. Eleven electron barriers with those metals, seven of them Cr's, were then 0.77 eV off, or 0.43 without Cr on BN, which was 2.2 eV too low. Three more were stopped unfinished.", "properties": {"electron barrier": {"bar": "missed, with an error in a change of substrate of 0.63 eV, against a bar of 0.40 and 1.31 for predicting no change", "least_change_taken_as_resolved": "0.65 eV"}, "hole barrier": {"bar": "missed, with an error in a change of substrate of 0.80 eV, against a bar of 0.40 and 1.71 for predicting no change", "least_change_taken_as_resolved": "0.8 eV"}}, "failed": {"a barrier's change between two metals on one substrate": "an error of 0.44 eV, against a bar of 0.40 and 0.38 for predicting no change", "work of separation": "an error in a change of 1.04 J/m², against a bar of 0.45 and 0.54 for predicting no change"}}, "known_limit": "Against measurements of liquid metals on crystals with a gap, this method's works of separation did worse than predicting no change. They are those of ideal, clean faces, and can be many times the measured ones, above all on diamond, SiC and nitrides. Our DFT code often warns that a k-mesh, which is shifted off Γ, lacks the crystal's symmetry. For 107 bulk crystals with that warning, the HSE06 gaps were within 0.1 eV of VASP's. Its effect on the slabs is untested.", "warnings": ["Nothing tests how far the two crystals would react in time, or whether this interface could be grown. Other faces, endings or oxygen contents can give very different values."], "substrate": {"formula": "NaF", "space_group": "Fm-3m", "lattice_lengths_A": [4.546, 4.546, 4.546], "face": "(100)", "cells_in_the_ending": 1, "outer_planes_before_relaxing": "NaF, NaF at 2.3 Å", "on_the_relaxed_bare_face": "each element's outermost atom lies at a depth of 0.0 Å for F and 0.0 Å for Na", "hse06_gap_eV": 8.84, "r2scan_rvv10_gap_without_spin_orbit_coupling_eV": 7.39, "spin_orbit_coupling_included": false, "bare_ionisation_energy_eV": 8.34, "bare_electron_affinity_eV": -0.49}, "film": {"formula": "MoP2", "space_group": "Cmc2_1", "lattice_lengths_A": [3.156, 11.183, 4.99], "face": "(010)", "cells_in_the_ending": 1, "outer_planes_before_relaxing": "P, MoP at 1.3 Å", "on_the_relaxed_bare_face": "each element's outermost atom lies at a depth of 0.0 Å for P and 1.4 Å for Mo", "note": "The lattice lengths are the unstrained crystal's, and the bare levels the strained film's.", "bare_work_function_eV": 5.01}, "fit": "2 cells of MoP₂(010) on 3 of NaF(100), with [100] along [011], in 31.0 Å² and 84 atoms; the film is strained by +1.9% and −3.4% in the plane and +0.5% along its normal", "values": {"electron_barrier_eV": 5.11, "hole_barrier_eV": 3.73, "work_of_separation_J_per_m2": 0.24, "shortest_distance_across_A": 3.07, "interface_dipole_eV": 0.4}, "standard_errors": {}, "definitions": {"electron_barrier_eV": "The substrate's conduction edge less the Fermi level.", "hole_barrier_eV": "The Fermi level less the substrate's valence edge.", "work_of_separation_J_per_m2": "The energy to part the interface into two relaxed slabs, with the film still strained.", "shortest_distance_across_A": "The shortest distance between an atom of the substrate and one of the film.", "interface_dipole_eV": "How far joining raises the film's levels against the substrate's, from where a common vacuum level puts them."}, "search": ["the learned potential PET-MAD, with D3's dispersion, relaxed 32 placings, and has a work of separation of 0.43 J/m² for this one", "NaF ends, before relaxing and in one cell of its face, in NaF, NaF at 2.3 Å", "MoP₂ ends, before relaxing and in one cell of its face, in P, MoP at 1.3 Å"], "other_endings": [], "bonding": "shortest distance across 3.07 Å (P–Na, the film's atom first); contacts within 1.17 times their covalent radii and 0.7 Å of both atoms' shortest: P–Na 3.2 per nm² at 3.07 Å", "structure": {"cell_A": [[3.214, 0.0, 0.0], [0.0, 9.643, 0.0], [0.0, 0.0, 48.0]], "symbols": "Na F Na F Na F Na F Na F Na F Na F Na F Na F Na F Na F Na F Na F Na F Na F Na F Na F Na F Na F Na F Na F Na F Na F Na F P Mo P P Mo P P Mo P P Mo P P Mo P P Mo P P Mo P P Mo P P Mo P P Mo P P Mo P P Mo P", "substrate_atoms": 48, "positions_from_the_learned_potential_A": [[1.61, 1.6, 6.55], [0.0, 9.64, 6.52], [0.01, 3.22, 8.83], [1.61, 1.61, 8.83], [1.61, 1.61, 11.12], [0.0, 3.21, 11.12], [0.0, 0.0, 13.39], [1.61, 1.61, 13.39], [1.61, 1.61, 15.67], [3.21, 0.0, 15.67], [3.21, 0.01, 17.96], [1.6, 1.61, 17.94], [1.6, 1.61, 20.26], [3.2, 0.0, 20.23], [3.2, 0.0, 22.54], [1.59, 1.6, 22.52], [1.61, 4.82, 6.55], [0.0, 3.21, 6.52], [0.01, 6.43, 8.83], [1.61, 4.83, 8.83], [1.61, 4.82, 11.12], [0.0, 6.43, 11.12], [0.0, 3.21, 13.39], [1.61, 4.82, 13.39], [1.61, 4.82, 15.67], [3.21, 3.21, 15.67], [3.21, 3.22, 17.97], [1.6, 4.83, 17.95], [1.6, 4.82, 20.26], [3.21, 3.22, 20.24], [3.2, 3.22, 22.56], [1.6, 4.84, 22.53], [1.61, 8.03, 6.55], [0.0, 6.43, 6.52], [0.01, 0.0, 8.83], [1.61, 8.04, 8.83], [1.61, 8.04, 11.12], [0.0, 9.64, 11.12], [0.0, 6.43, 13.39], [1.61, 8.04, 13.39], [1.61, 8.04, 15.67], [3.21, 6.43, 15.67], [3.21, 6.43, 17.96], [1.6, 8.04, 17.94], [1.6, 8.04, 20.25], [3.21, 6.43, 20.24], [3.2, 6.45, 22.54], [1.59, 8.05, 22.5], [3.14, 0.24, 41.48], [1.53, 8.57, 40.09], [3.14, 1.87, 40.04], [3.14, 9.11, 38.36], [1.53, 1.32, 38.13], [3.13, 2.74, 36.89], [1.53, 0.35, 35.83], [3.13, 8.55, 34.6], [1.52, 1.89, 34.34], [1.52, 9.12, 32.78], [3.13, 1.32, 32.52], [1.53, 2.76, 31.29], [3.14, 0.33, 30.24], [1.53, 8.56, 28.99], [3.14, 1.88, 28.77], [3.14, 9.1, 27.07], [1.53, 1.35, 27.04], [3.14, 2.64, 25.63], [3.14, 5.06, 41.48], [1.53, 3.75, 40.09], [3.14, 6.69, 40.04], [3.14, 4.29, 38.36], [1.53, 6.14, 38.13], [3.13, 7.56, 36.89], [1.53, 5.17, 35.83], [3.13, 3.73, 34.6], [1.52, 6.71, 34.34], [1.52, 4.3, 32.78], [3.13, 6.14, 32.52], [1.53, 7.58, 31.29], [3.14, 5.15, 30.24], [1.53, 3.73, 28.99], [3.14, 6.71, 28.78], [3.14, 4.27, 27.08], [1.53, 6.17, 27.05], [3.14, 7.45, 25.64]], "relaxed_positions_A": [[1.61, 1.6, 6.55], [0.0, 9.64, 6.52], [0.01, 3.22, 8.83], [1.61, 1.61, 8.83], [1.61, 1.61, 11.12], [0.0, 3.21, 11.12], [0.0, 0.0, 13.39], [1.61, 1.61, 13.39], [1.61, 1.61, 15.67], [3.21, 0.0, 15.67], [3.21, 0.01, 17.96], [1.6, 1.61, 17.97], [1.6, 1.61, 20.27], [3.21, 0.01, 20.25], [3.2, -0.01, 22.53], [1.6, 1.59, 22.58], [1.61, 4.82, 6.55], [0.0, 3.21, 6.52], [0.01, 6.43, 8.83], [1.61, 4.83, 8.83], [1.61, 4.82, 11.12], [0.0, 6.43, 11.12], [0.0, 3.21, 13.39], [1.61, 4.82, 13.39], [1.61, 4.82, 15.67], [3.21, 3.21, 15.67], [3.21, 3.22, 17.96], [1.6, 4.82, 17.97], [1.6, 4.83, 20.27], [3.21, 3.22, 20.27], [3.2, 3.23, 22.56], [1.6, 4.85, 22.59], [1.61, 8.03, 6.55], [0.0, 6.43, 6.52], [0.01, 0.0, 8.83], [1.61, 8.04, 8.83], [1.61, 8.04, 11.12], [0.0, 9.64, 11.12], [0.0, 6.43, 13.39], [1.61, 8.04, 13.39], [1.61, 8.04, 15.67], [3.21, 6.43, 15.67], [3.21, 6.43, 17.96], [1.6, 8.04, 17.96], [1.6, 8.04, 20.24], [3.21, 6.43, 20.25], [3.2, 6.45, 22.52], [1.59, 8.05, 22.52], [3.15, 0.23, 41.43], [1.54, 8.56, 40.04], [3.15, 1.86, 39.99], [3.15, 9.1, 38.31], [1.54, 1.31, 38.08], [3.15, 2.73, 36.84], [1.54, 0.34, 35.78], [3.14, 8.54, 34.55], [1.54, 1.88, 34.29], [1.54, 9.11, 32.73], [3.15, 1.31, 32.47], [1.54, 2.75, 31.24], [3.15, 0.31, 30.18], [1.54, 8.53, 28.92], [3.15, 1.86, 28.72], [3.15, 9.1, 27.08], [1.54, 1.35, 26.92], [3.15, 2.69, 25.57], [3.15, 5.05, 41.43], [1.54, 3.74, 40.04], [3.15, 6.68, 39.99], [3.15, 4.28, 38.31], [1.54, 6.13, 38.08], [3.15, 7.55, 36.84], [1.54, 5.16, 35.78], [3.14, 3.72, 34.55], [1.54, 6.7, 34.29], [1.54, 4.29, 32.73], [3.15, 6.13, 32.47], [1.54, 7.57, 31.24], [3.15, 5.14, 30.18], [1.54, 3.71, 28.92], [3.15, 6.68, 28.71], [3.15, 4.26, 27.07], [1.54, 6.17, 26.92], [3.15, 7.51, 25.58]], "largest_force_eV_per_A": 0.055}, "run_times": ["structure search with the learned potential PET-MAD and D3 (84 atoms): 113 s on 16 vCPUs (AMD EPYC).", "r²SCAN+rVV10 potentials and edges of a bulk crystal in our DFT code (2 atoms): 4 s on 16 vCPUs (AMD EPYC).", "HSE06 band edges of a bulk crystal in our DFT code (2 atoms): 6 s on 16 vCPUs (AMD EPYC).", "r²SCAN+rVV10 relaxation of a slab in our DFT code, 3 runs (36 to 84 atoms): 39 to 210 s each on 16 vCPUs (AMD EPYC, Intel Xeon).", "r²SCAN+rVV10 single point of a slab in our DFT code, 3 runs (36 to 84 atoms): 20 to 132 s each on 16 vCPUs (AMD EPYC)."]}